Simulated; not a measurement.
{"series": "Reactions with SiHCl3 in the gas: silylation, by its H–SiCl3, at a precursor's acac", "what_changes": "the precursor, which may be a fragment of one or the product of its earlier exchanges, and may never have been made", "about": "These values are gathered from the members' own records, and the series may have further members that aren't given here. A pair of members is compared in the methods that have both. The methods disagree on it if two put it in opposite orders, each by more than any stated margin, and it's otherwise too close to tell if one is within that margin. Signs are counted likewise. A percentage is null where the mean size is within the margin. Agreement between methods doesn't show that they're right.", "quantities": [{"quantity": "the reaction's enthalpy at 298 K, in kJ/mol", "methods_and_checks": ["Single points in def2-TZVPD in PySCF, on ωB97X-D3(BJ) structures (or in a few cases ωB97X-V's) that the learned potential OrbMol-v2 proposed, with harmonic thermal terms. Each is one reaction of free molecules in the gas, which was listed by rule, and the pair may react faster in another way. Against measurements on small molecules, ωB97M-V missed three of our five marks. Its reaction enthalpies are off by 7 kJ/mol on average (8%) in 27 cases with no transition metal, which passed, and by 20 (24%) in 14 with one, which missed. Its 16 rates of abstraction are off threefold on average, which passed. Its 12 other rates are off twentyfold, and their changes between like cases by 106%, which missed. The worst are its only two of transition metals: Ti(NMe2)4 with NH3 is ten million times too slow, for no known reason, and Fe(CO)4 with H2, which changes spin, 20,000 times too fast. Its 20 activation energies are off by 7 kJ/mol (42%), which missed. In that order CCSD(T), which lacks that Ti case, is off by 6%, 16%, elevenfold, eightfold and 21%. Four more cases have no calculated rate. Nearly all the rates are of silanes and germanes, and none is of Mo, W, Ru, Rh or Ir, nor of an exchange between centres, a silylation, an addition to an oxo or a transfer of O."], "members": [{"member": "Co(acac)2 + SiHCl3 → Co(SiCl3)(acac) + Hacac (acac is acetylacetonate, C5H7O2) (Co(acac)2 as a quartet) (Co(SiCl3)(acac) as a quartet)", "ωB97M-V": 153.4, "PW6B95-D3(BJ)": 149.1, "PBE0-D3(BJ)": 137.4, "r²SCAN-D4": 144.1}, {"member": "Cu(acac)2 + SiHCl3 → Cu(SiCl3)(acac) + Hacac (acac is acetylacetonate, C5H7O2)", "ωB97M-V": 105.7, "PW6B95-D3(BJ)": 102.2, "PBE0-D3(BJ)": 90.9, "r²SCAN-D4": 98.5}, {"member": "Ir(acac)(CO)2 + SiHCl3 → Ir(SiCl3)(CO)2 + Hacac (acac is acetylacetonate, C5H7O2)", "note": "Its own record has doubts.", "ωB97M-V": 102.0, "PW6B95-D3(BJ)": 99.2, "PBE0-D3(BJ)": 96.3, "r²SCAN-D4": 114.8}, {"member": "Ir(acac)(cod) + SiHCl3 → Ir(SiCl3)(cod) + Hacac (acac is acetylacetonate, C5H7O2) (cod is 1,5-cyclooctadiene, C8H12)", "note": "Its own record has doubts.", "ωB97M-V": 95.3, "PW6B95-D3(BJ)": 83.0, "PBE0-D3(BJ)": 79.2, "r²SCAN-D4": 93.3}, {"member": "MoO2(acac)2 + SiHCl3 → MoO2(SiCl3)(acac) + Hacac (acac is acetylacetonate, C5H7O2)", "note": "Its own record has doubts.", "ωB97M-V": 80.8, "PW6B95-D3(BJ)": 77.3, "PBE0-D3(BJ)": 65.2, "r²SCAN-D4": 95.0}, {"member": "Ni(acac)2 + SiHCl3 → Ni(SiCl3)(acac) + Hacac (acac is acetylacetonate, C5H7O2) (Ni(acac)2 as a triplet) (Ni(SiCl3)(acac) as a triplet)", "note": "Its own record has doubts.", "ωB97M-V": 129.2, "PW6B95-D3(BJ)": 123.3, "PBE0-D3(BJ)": 112.1, "r²SCAN-D4": 116.1}, {"member": "Pt(acac)2 + SiHCl3 → Pt(SiCl3)(acac) + Hacac (acac is acetylacetonate, C5H7O2)", "note": "Its own record has doubts.", "ωB97M-V": 42.6, "PW6B95-D3(BJ)": 35.7, "PBE0-D3(BJ)": 32.3, "r²SCAN-D4": 44.0}, {"member": "Rh(acac)(cod) + SiHCl3 → Rh(SiCl3)(cod) + Hacac (acac is acetylacetonate, C5H7O2) (cod is 1,5-cyclooctadiene, C8H12)", "note": "Its own record has doubts.", "ωB97M-V": 82.6, "PW6B95-D3(BJ)": 72.1, "PBE0-D3(BJ)": 68.2, "r²SCAN-D4": 85.9}], "agreement": {"margin": 4.0, "all methods": {"on_each_member's_sign": {"agree": 8, "disagree": 0}, "on_each_pair's_order": {"agree": 23, "disagree": 0, "too_close_to_tell": 5}}, "PW6B95-D3(BJ) against ωB97M-V": {"on_each_member's_sign": {"agree": 8, "disagree": 0}, "on_each_pair's_order": {"agree": 26, "disagree": 0, "too_close_to_tell": 2}, "mean_difference": -6.21, "mean_absolute_difference_as_percent_of_the_mean_size": 6.3, "mean_absolute_difference_in_changes_between_members_as_percent_of_their_mean_size": 10.4}, "PBE0-D3(BJ) against ωB97M-V": {"on_each_member's_sign": {"agree": 8, "disagree": 0}, "on_each_pair's_order": {"agree": 26, "disagree": 0, "too_close_to_tell": 2}, "mean_difference": -13.7, "mean_absolute_difference_as_percent_of_the_mean_size": 13.9, "mean_absolute_difference_in_changes_between_members_as_percent_of_their_mean_size": 10.5}, "r²SCAN-D4 against ωB97M-V": {"on_each_member's_sign": {"agree": 8, "disagree": 0}, "on_each_pair's_order": {"agree": 23, "disagree": 0, "too_close_to_tell": 5}, "mean_difference": 0.0125, "mean_absolute_difference_as_percent_of_the_mean_size": 8.0, "mean_absolute_difference_in_changes_between_members_as_percent_of_their_mean_size": 30.8}}}, {"quantity": "the enthalpy of the fastest path's highest saddle over the free reactants at 298 K, in kJ/mol", "methods_and_checks": ["Single points in def2-TZVPD in PySCF, on ωB97X-D3(BJ) structures (or in a few cases ωB97X-V's) that the learned potential OrbMol-v2 proposed, with harmonic thermal terms. Each is one reaction of free molecules in the gas, which was listed by rule, and the pair may react faster in another way. Against measurements on small molecules, ωB97M-V missed three of our five marks. Its reaction enthalpies are off by 7 kJ/mol on average (8%) in 27 cases with no transition metal, which passed, and by 20 (24%) in 14 with one, which missed. Its 16 rates of abstraction are off threefold on average, which passed. Its 12 other rates are off twentyfold, and their changes between like cases by 106%, which missed. The worst are its only two of transition metals: Ti(NMe2)4 with NH3 is ten million times too slow, for no known reason, and Fe(CO)4 with H2, which changes spin, 20,000 times too fast. Its 20 activation energies are off by 7 kJ/mol (42%), which missed. In that order CCSD(T), which lacks that Ti case, is off by 6%, 16%, elevenfold, eightfold and 21%. Four more cases have no calculated rate. Nearly all the rates are of silanes and germanes, and none is of Mo, W, Ru, Rh or Ir, nor of an exchange between centres, a silylation, an addition to an oxo or a transfer of O."], "members": [{"member": "Co(acac)2 + SiHCl3 → Co(SiCl3)(acac) + Hacac (acac is acetylacetonate, C5H7O2) (Co(acac)2 as a quartet) (Co(SiCl3)(acac) as a quartet)", "ωB97M-V": 134.8, "PW6B95-D3(BJ)": 130.8, "PBE0-D3(BJ)": 116.1, "r²SCAN-D4": 107.0}, {"member": "Cu(acac)2 + SiHCl3 → Cu(SiCl3)(acac) + Hacac (acac is acetylacetonate, C5H7O2)", "ωB97M-V": 134.1, "PW6B95-D3(BJ)": 125.8, "PBE0-D3(BJ)": 110.8, "r²SCAN-D4": 105.2}, {"member": "Ir(acac)(CO)2 + SiHCl3 → Ir(SiCl3)(CO)2 + Hacac (acac is acetylacetonate, C5H7O2)", "note": "Its own record has doubts.", "ωB97M-V": 74.3, "PW6B95-D3(BJ)": 85.3, "PBE0-D3(BJ)": 76.9, "r²SCAN-D4": 82.2}, {"member": "Ir(acac)(cod) + SiHCl3 → Ir(SiCl3)(cod) + Hacac (acac is acetylacetonate, C5H7O2) (cod is 1,5-cyclooctadiene, C8H12)", "note": "Its own record has doubts.", "ωB97M-V": 31.9, "PW6B95-D3(BJ)": 32.0, "PBE0-D3(BJ)": 20.0, "r²SCAN-D4": 18.2}, {"member": "Pt(acac)2 + SiHCl3 → Pt(SiCl3)(acac) + Hacac (acac is acetylacetonate, C5H7O2)", "note": "Its own record has doubts.", "ωB97M-V": 105.3, "PW6B95-D3(BJ)": 104.3, "PBE0-D3(BJ)": 97.8, "r²SCAN-D4": 91.1}, {"member": "Rh(acac)(cod) + SiHCl3 → Rh(SiCl3)(cod) + Hacac (acac is acetylacetonate, C5H7O2) (cod is 1,5-cyclooctadiene, C8H12)", "note": "Its own record has doubts.", "ωB97M-V": 64.8, "PW6B95-D3(BJ)": 66.2, "PBE0-D3(BJ)": 56.7, "r²SCAN-D4": 53.6}], "agreement": {"margin": 4.0, "all methods": {"on_each_member's_sign": {"agree": 6, "disagree": 0}, "on_each_pair's_order": {"agree": 14, "disagree": 0, "too_close_to_tell": 1}}, "PW6B95-D3(BJ) against ωB97M-V": {"on_each_member's_sign": {"agree": 6, "disagree": 0}, "on_each_pair's_order": {"agree": 14, "disagree": 0, "too_close_to_tell": 1}, "mean_difference": -0.133, "mean_absolute_difference_as_percent_of_the_mean_size": 4.7, "mean_absolute_difference_in_changes_between_members_as_percent_of_their_mean_size": 15.1}, "PBE0-D3(BJ) against ωB97M-V": {"on_each_member's_sign": {"agree": 6, "disagree": 0}, "on_each_pair's_order": {"agree": 14, "disagree": 0, "too_close_to_tell": 1}, "mean_difference": -11.2, "mean_absolute_difference_as_percent_of_the_mean_size": 13.2, "mean_absolute_difference_in_changes_between_members_as_percent_of_their_mean_size": 22.2}, "r²SCAN-D4 against ωB97M-V": {"on_each_member's_sign": {"agree": 6, "disagree": 0}, "on_each_pair's_order": {"agree": 14, "disagree": 0, "too_close_to_tell": 1}, "mean_difference": -14.6, "mean_absolute_difference_as_percent_of_the_mean_size": 19.0, "mean_absolute_difference_in_changes_between_members_as_percent_of_their_mean_size": 31.1}}}]}